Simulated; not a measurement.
{"material": "Fm-3m ScS(100) on Cmc2₁ Cs₂S₃(010)", "family": "metals on semiconductors and insulators", "design": {"substrate": "Cs2S3", "film": "ScS", "fit": 1}, "method": "One abrupt interface between two stoichiometric slabs in vacuum, at 0 K, with the film strained to the substrate. Indices are on the axes of each space group's standard setting. Each crystal was relaxed beforehand in r²SCAN+rVV10 in VASP. The learned potential PET-MAD ranked its faces and endings, and with D3 chose the arrangement, and but for magnetic metals and some other magnets set the film's thinning and inner displacements and each slab's far face, which DFT holds as they are. r²SCAN+rVV10 in our DFT code (PAW, 480 eV, dipole correction) relaxed up to 6 Å on each side of the interface, and the same atoms of each slab alone, for up to three pairs of endings. The values are those of the pair with the highest work of separation less the cost of its two cuts, which is the potential's less what the bare slabs gain in DFT. Band edges are those of the unstrained bulk crystals in HSE06, plus any spin–orbit shift from r²SCAN in VASP, lined up by the atoms' potentials in each slab's middle, and followed to the interface along any field there.", "check_against_measurements": {"summary": "The barriers were compared with published measurements on 249 pairs, whatever face was measured and with a pair's two barriers related by its measured gap, and were 0.45 eV off for electrons and 0.53 for holes (root mean square), with the largest misses on wide gaps. Their differences between two substrates under one metal beat predicting none, though for electrons only narrowly without the gaps of over 5 eV, but those between two metals on one substrate didn't: they were 0.44 eV off against 0.38, though 70% of those measured at 0.2 eV or more had the right sign. The works were compared with those of 62 pairs, mostly from liquid drops on ceramics or glass and then raised by 28% (the median by which the solid metals' calculated surface energies exceed their liquids' measured surface tensions), and were 0.76 J/m² too high on average, most of all on nitrides, SiC and diamond, and their differences were worse than predicting none (1.04 against 0.54 J/m²). The dipole is unchecked. Where two metals' barriers were calculated to differ by 0.65 eV or more, the measured difference was typically a third of that, so a ranking of metals is the calculation's, and may not hold in real contacts. The 25 electron barriers that were calculated at 0.6 eV or less, with 1.5 eV or more for holes, were 0.5 eV too low on average. About a fifth of the library was added after this comparison: most of its magnets, ordered alloys and semimetals, every crystal of over 24 atoms, and those with Pr, Nd or a noble gas. Eleven electron barriers with those metals, seven of them Cr's, were then 0.77 eV off, or 0.43 without Cr on BN, which was 2.2 eV too low. Three more were stopped unfinished.", "properties": {"electron barrier": {"bar": "missed, with an error in a change of substrate of 0.63 eV, against a bar of 0.40 and 1.31 for predicting no change", "least_change_taken_as_resolved": "0.65 eV"}, "hole barrier": {"bar": "missed, with an error in a change of substrate of 0.80 eV, against a bar of 0.40 and 1.71 for predicting no change", "least_change_taken_as_resolved": "0.8 eV"}}, "failed": {"a barrier's change between two metals on one substrate": "an error of 0.44 eV, against a bar of 0.40 and 0.38 for predicting no change", "work of separation": "an error in a change of 1.04 J/m², against a bar of 0.45 and 0.54 for predicting no change"}}, "warnings": ["Nothing tests how far the two crystals would react in time, or whether this interface could be grown. Other faces, endings or oxygen contents can give very different values."], "caution": "Some of these results are doubtful; see the notes after them.", "substrate": {"formula": "Cs2S3", "space_group": "Cmc2_1", "lattice_lengths_A": [7.67, 10.953, 7.985], "face": "(010)", "cells_in_the_ending": 1, "outer_planes_before_relaxing": "Cs, Cs at 0.4 Å, S₂ at 1.1 Å, S at 1.5 Å", "on_the_relaxed_bare_face": "each element's outermost atom lies at a depth of 0.0 Å for Cs and 0.9 Å for S", "hse06_gap_eV": 2.42, "r2scan_rvv10_gap_without_spin_orbit_coupling_eV": 1.62, "spin_orbit_coupling_included": true, "bare_ionisation_energy_eV": 3.31, "bare_electron_affinity_eV": 0.89}, "film": {"formula": "ScS", "space_group": "Fm-3m", "lattice_lengths_A": [5.205, 5.205, 5.205], "face": "(100)", "cells_in_the_ending": 1, "outer_planes_before_relaxing": "ScS, ScS at 2.6 Å", "on_the_relaxed_bare_face": "each element's outermost atom lies at a depth of 0.0 Å for S and 0.3 Å for Sc", "note": "The lattice lengths are the unstrained crystal's, and the bare levels the strained film's.", "bare_work_function_eV": 2.79}, "fit": "9 cells of ScS(100) on 2 of Cs₂S₃(010), with [01-1] along [10-1], in 122.5 Å² and 170 atoms; the film is strained by +2.3% and −1.8% in the plane and +0.2% along its normal", "values": {"electron_barrier_eV": 0.69, "hole_barrier_eV": 1.73, "work_of_separation_J_per_m2": 0.64, "shortest_distance_across_A": 2.31, "interface_dipole_eV": 1.21}, "standard_errors": {}, "definitions": {"electron_barrier_eV": "The substrate's conduction edge less the Fermi level.", "hole_barrier_eV": "The Fermi level less the substrate's valence edge.", "work_of_separation_J_per_m2": "The energy to part the interface into two relaxed slabs, with the film still strained.", "shortest_distance_across_A": "The shortest distance between an atom of the substrate and one of the film.", "interface_dipole_eV": "How far joining raises the film's levels against the substrate's, from where a common vacuum level puts them."}, "search": ["the learned potential PET-MAD, with D3's dispersion, relaxed 32 placings, and has a work of separation of 0.64 J/m² for this one", "Cs₂S₃ ends, before relaxing and in one cell of its face, in Cs, Cs at 0.4 Å, S₂ at 1.1 Å, S at 1.5 Å", "ScS ends, before relaxing and in one cell of its face, in ScS, ScS at 2.6 Å"], "other_endings": [], "bonding": "shortest distance across 2.31 Å (Sc–S, the film's atom first); contacts within 1.17 times their covalent radii and 0.7 Å of both atoms' shortest: Sc–S 3.3 per nm² at 2.31–2.65 Å, Sc–Cs 4.1 per nm² at 3.27–4.12 Å, S–Cs 7.3 per nm² at 3.47–4.06 Å", "structure": {"cell_A": [[7.67, 7.985, 0.0], [-7.67, 7.985, 0.0], [0.0, 0.0, 48.0]], "symbols": "Cs Cs S S S S S S Cs Cs Cs Cs S S S S S S Cs Cs Cs Cs S S S S S S Cs Cs Cs Cs S S S S S S Cs Cs Cs Cs S S S S S S Cs Cs Cs Cs S S S S S S Cs Cs Cs Cs S S S S S S Cs Cs Cs Cs S S S S S S Cs Cs Sc S Sc S Sc S Sc S Sc S Sc S Sc S Sc S Sc S Sc S Sc S Sc S Sc S Sc S Sc S Sc S Sc S Sc S Sc S Sc S Sc S Sc S Sc S Sc S Sc S Sc S Sc S Sc S Sc S Sc S Sc S Sc S Sc S Sc S Sc S Sc S Sc S Sc S Sc S Sc S Sc S Sc S Sc S Sc S Sc S", "substrate_atoms": 80, "positions_from_the_learned_potential_A": [[-0.0, 8.13, 7.13], [3.84, 5.56, 7.32], [2.16, 2.64, 8.05], [-2.16, 10.63, 8.06], [-3.84, 9.46, 8.47], [-0.01, 5.48, 9.4], [1.69, 6.64, 9.84], [5.97, 6.63, 9.85], [0.0, 1.77, 10.63], [-3.84, 11.88, 10.96], [3.84, 7.94, 12.45], [0.0, 5.72, 12.82], [-1.67, 10.63, 13.54], [1.67, 2.65, 13.54], [0.0, 1.49, 13.99], [3.84, 5.49, 14.91], [5.51, 6.64, 15.36], [2.16, 6.64, 15.36], [-3.84, 9.71, 16.07], [0.0, 3.95, 16.45], [-0.0, 7.94, 17.93], [3.84, 5.72, 18.3], [2.16, 2.65, 19.01], [-2.16, 10.63, 19.01], [-3.84, 9.48, 19.46], [-0.0, 5.49, 20.38], [1.67, 6.64, 20.84], [6.0, 6.64, 20.84], [0.0, 1.72, 21.55], [-3.84, 11.93, 21.92], [3.85, 8.04, 23.12], [0.14, 5.92, 23.7], [-1.59, 10.59, 24.51], [1.58, 2.72, 24.57], [-0.21, 1.76, 25.05], [4.33, 5.83, 26.06], [-1.86, 13.79, 27.59], [2.47, 6.52, 26.6], [-3.96, 10.77, 27.23], [-0.52, 4.68, 27.1], [-0.0, 0.15, 7.13], [-3.84, 5.56, 7.32], [2.16, 10.62, 8.05], [-2.16, 2.64, 8.06], [3.83, 9.46, 8.47], [-0.01, 13.47, 9.4], [-5.98, 6.64, 9.84], [-1.7, 6.63, 9.85], [0.0, 9.75, 10.63], [3.83, 11.88, 10.96], [-3.84, 7.94, 12.45], [-0.0, 13.7, 12.82], [-1.67, 2.65, 13.54], [1.67, 10.63, 13.54], [-0.0, 9.48, 13.99], [-3.84, 5.49, 14.91], [-2.16, 6.64, 15.36], [-5.51, 6.64, 15.36], [3.84, 9.71, 16.07], [-0.0, 11.93, 16.45], [-0.0, 15.93, 17.93], [-3.84, 5.72, 18.3], [2.16, 10.63, 19.01], [-2.16, 2.65, 19.01], [3.84, 9.48, 19.46], [-0.0, 13.47, 20.38], [-6.0, 6.64, 20.84], [-1.67, 6.64, 20.84], [-0.0, 9.71, 21.55], [3.84, 11.93, 21.92], [-3.83, 7.78, 24.79], [-0.01, 13.79, 23.99], [-1.82, 2.93, 24.4], [1.83, 10.55, 24.42], [0.12, 9.39, 24.76], [-4.92, 5.92, 27.73], [-1.7, 8.06, 27.55], [-6.22, 7.56, 27.66], [4.51, 9.13, 26.98], [0.37, 11.13, 27.38], [-1.85, 8.14, 40.56], [0.71, 8.14, 40.87], [0.71, 8.14, 38.19], [-1.85, 8.14, 38.1], [-1.85, 8.15, 35.56], [0.71, 8.15, 35.56], [0.74, 8.14, 32.96], [-1.84, 8.13, 32.9], [-1.81, 8.1, 29.83], [0.73, 8.13, 30.31], [0.71, 10.8, 40.56], [3.26, 10.8, 40.87], [3.27, 10.8, 38.19], [0.71, 10.8, 38.1], [0.71, 10.81, 35.56], [3.27, 10.81, 35.56], [3.28, 10.76, 32.91], [0.71, 10.8, 33.06], [0.73, 10.75, 30.65], [3.26, 10.78, 30.2], [-4.41, 5.48, 40.56], [-1.85, 5.48, 40.87], [-1.85, 5.48, 38.19], [-4.4, 5.48, 38.1], [-4.4, 5.49, 35.56], [-1.85, 5.49, 35.56], [-1.83, 5.43, 32.95], [-4.41, 5.48, 32.9], [-4.46, 5.49, 30.2], [-1.85, 5.44, 30.28], [0.71, 5.48, 40.56], [3.26, 5.48, 40.87], [3.27, 5.48, 38.19], [0.71, 5.48, 38.1], [0.71, 5.49, 35.56], [3.27, 5.49, 35.56], [3.24, 5.48, 32.94], [0.7, 5.49, 33.04], [0.71, 5.48, 30.61], [3.21, 5.48, 30.27], [3.26, 8.14, 40.56], [5.82, 8.14, 40.87], [5.82, 8.14, 38.19], [3.27, 8.14, 38.1], [3.27, 8.15, 35.56], [5.82, 8.15, 35.56], [5.81, 8.18, 32.93], [3.27, 8.13, 33.03], [3.26, 8.11, 30.58], [5.82, 8.19, 30.26], [-1.85, 2.82, 40.56], [0.71, 2.82, 40.87], [0.71, 2.82, 38.19], [-1.85, 2.82, 38.1], [-1.85, 2.82, 35.56], [0.71, 2.82, 35.56], [0.7, 2.86, 32.92], [-1.85, 2.81, 33.04], [-1.85, 2.81, 30.62], [0.7, 2.82, 30.2], [-4.41, 10.8, 40.56], [-1.85, 10.8, 40.87], [-1.85, 10.8, 38.19], [-4.4, 10.8, 38.1], [-4.4, 10.81, 35.56], [-1.85, 10.81, 35.56], [-1.85, 10.82, 32.96], [-4.41, 10.81, 33.05], [-4.43, 10.86, 30.64], [-1.86, 10.81, 30.31], [-1.85, 13.47, 40.56], [0.71, 13.47, 40.87], [0.71, 13.46, 38.19], [-1.85, 13.46, 38.1], [-1.85, 13.47, 35.56], [0.71, 13.47, 35.56], [0.69, 13.43, 32.98], [-1.86, 13.48, 32.89], [-1.95, 13.54, 30.16], [0.65, 13.41, 30.37], [-6.96, 8.14, 40.56], [-4.41, 8.14, 40.87], [-4.4, 8.14, 38.19], [-6.96, 8.14, 38.1], [-6.96, 8.15, 35.56], [-4.4, 8.15, 35.56], [-4.39, 8.17, 33.0], [-6.96, 8.14, 32.86], [-6.9, 8.08, 30.08], [-4.35, 8.19, 30.42]], "relaxed_positions_A": [[-0.0, 8.13, 7.13], [3.84, 5.56, 7.32], [2.16, 2.64, 8.05], [-2.16, 10.63, 8.06], [-3.84, 9.46, 8.47], [-0.01, 5.48, 9.4], [1.69, 6.64, 9.84], [5.97, 6.63, 9.85], [0.0, 1.77, 10.63], [-3.84, 11.88, 10.96], [3.84, 7.94, 12.45], [0.0, 5.72, 12.82], [-1.67, 10.63, 13.54], [1.67, 2.65, 13.54], [0.0, 1.49, 13.99], [3.84, 5.49, 14.91], [5.51, 6.64, 15.36], [2.16, 6.64, 15.36], [-3.84, 9.71, 16.07], [0.0, 3.95, 16.45], [0.0, 7.94, 17.93], [3.84, 5.72, 18.3], [2.16, 2.65, 19.01], [-2.16, 10.63, 19.01], [-3.84, 9.48, 19.46], [0.0, 5.49, 20.38], [1.67, 6.64, 20.84], [6.0, 6.64, 20.84], [0.0, 1.72, 21.55], [-3.84, 11.93, 21.92], [3.83, 8.04, 23.18], [0.13, 5.95, 23.72], [-1.57, 10.58, 24.49], [1.62, 2.76, 24.52], [-0.14, 1.8, 25.05], [4.3, 5.79, 26.02], [-1.86, 13.77, 27.54], [2.47, 6.6, 26.55], [-3.95, 10.75, 27.26], [-0.52, 4.71, 27.13], [-0.0, 0.15, 7.13], [-3.84, 5.56, 7.32], [2.16, 10.62, 8.05], [-2.16, 2.64, 8.06], [3.83, 9.46, 8.47], [-0.01, 13.47, 9.4], [-5.98, 6.64, 9.84], [-1.7, 6.63, 9.85], [0.0, 9.75, 10.63], [3.83, 11.88, 10.96], [-3.84, 7.94, 12.45], [0.0, 13.7, 12.82], [-1.67, 2.65, 13.54], [1.67, 10.63, 13.54], [0.0, 9.48, 13.99], [-3.84, 5.49, 14.91], [-2.16, 6.64, 15.36], [-5.51, 6.64, 15.36], [3.84, 9.71, 16.07], [0.0, 11.93, 16.45], [0.0, 15.93, 17.93], [-3.84, 5.72, 18.3], [2.16, 10.63, 19.01], [-2.16, 2.65, 19.01], [3.84, 9.48, 19.46], [0.0, 13.47, 20.38], [-6.0, 6.64, 20.84], [-1.67, 6.64, 20.84], [0.0, 9.71, 21.55], [3.84, 11.93, 21.92], [-3.89, 7.72, 24.94], [-0.04, 13.81, 24.14], [-1.77, 2.92, 24.36], [1.82, 10.6, 24.38], [0.14, 9.42, 24.77], [-4.93, 5.9, 27.73], [-1.67, 8.06, 27.52], [-6.26, 7.55, 27.64], [4.63, 9.12, 27.0], [0.41, 11.14, 27.4], [-1.86, 8.13, 40.55], [0.69, 8.13, 40.86], [0.69, 8.13, 38.17], [-1.86, 8.12, 38.09], [-1.86, 8.13, 35.55], [0.7, 8.13, 35.55], [0.71, 8.18, 32.93], [-1.85, 8.11, 32.91], [-1.82, 8.08, 29.83], [0.72, 8.13, 30.3], [0.69, 10.79, 40.55], [3.25, 10.79, 40.86], [3.25, 10.79, 38.17], [0.69, 10.79, 38.09], [0.7, 10.79, 35.55], [3.25, 10.79, 35.55], [3.25, 10.79, 32.89], [0.7, 10.78, 33.06], [0.7, 10.77, 30.63], [3.25, 10.75, 30.17], [-4.42, 5.47, 40.55], [-1.86, 5.47, 40.86], [-1.86, 5.46, 38.17], [-4.42, 5.46, 38.09], [-4.42, 5.47, 35.55], [-1.86, 5.47, 35.55], [-1.85, 5.39, 32.91], [-4.42, 5.49, 32.9], [-4.47, 5.49, 30.21], [-1.85, 5.43, 30.25], [0.69, 5.47, 40.55], [3.25, 5.47, 40.86], [3.25, 5.46, 38.17], [0.69, 5.46, 38.09], [0.7, 5.47, 35.55], [3.25, 5.47, 35.55], [3.23, 5.41, 32.89], [0.69, 5.5, 33.04], [0.71, 5.49, 30.6], [3.2, 5.45, 30.24], [3.25, 8.13, 40.55], [5.81, 8.13, 40.86], [5.81, 8.13, 38.17], [3.25, 8.12, 38.09], [3.25, 8.13, 35.55], [5.81, 8.13, 35.55], [5.8, 8.21, 32.89], [3.26, 8.11, 33.02], [3.26, 8.07, 30.56], [5.81, 8.18, 30.23], [-1.86, 2.8, 40.55], [0.69, 2.8, 40.86], [0.69, 2.8, 38.17], [-1.86, 2.8, 38.09], [-1.86, 2.81, 35.55], [0.7, 2.81, 35.55], [0.7, 2.83, 32.89], [-1.86, 2.8, 33.02], [-1.86, 2.79, 30.59], [0.69, 2.82, 30.16], [-4.42, 10.79, 40.55], [-1.86, 10.79, 40.86], [-1.86, 10.79, 38.17], [-4.42, 10.79, 38.09], [-4.42, 10.79, 35.55], [-1.86, 10.79, 35.55], [-1.86, 10.79, 32.93], [-4.42, 10.8, 33.05], [-4.44, 10.82, 30.62], [-1.87, 10.8, 30.29], [-1.86, 13.45, 40.55], [0.69, 13.45, 40.86], [0.69, 13.45, 38.17], [-1.86, 13.45, 38.09], [-1.86, 13.45, 35.55], [0.7, 13.45, 35.55], [0.68, 13.37, 32.93], [-1.87, 13.48, 32.9], [-1.95, 13.56, 30.18], [0.63, 13.39, 30.34], [-6.98, 8.13, 40.55], [-4.42, 8.13, 40.86], [-4.42, 8.13, 38.17], [-6.98, 8.12, 38.09], [-6.97, 8.13, 35.55], [-4.42, 8.13, 35.55], [-4.41, 8.21, 32.96], [-6.97, 8.11, 32.88], [-6.94, 8.04, 30.12], [-4.36, 8.18, 30.38]], "largest_force_eV_per_A": 0.044}, "notes_on_the_results": {"known_limit": "Against measurements of liquid metals on crystals with a gap, this method's works of separation did worse than predicting no change. They are those of ideal, clean faces, and can be many times the measured ones, above all on diamond, SiC and nitrides. ", "warnings": ["The joined cell has rearranged, moving an atom of S in Cs₂S₃ by 2.2 Å, and another search could end elsewhere.", "The crystals have begun to react or mix, and the values include that. These atoms have lost at least half of their shortest bonds to their own crystal, and are bonded to the other: 2 S of Cs₂S₃ (from S to Sc)."]}, "run_times": ["structure search with the learned potential PET-MAD and D3 (170 atoms): 259 s on 16 vCPUs (AMD EPYC).", "r²SCAN+rVV10 potentials and edges of a bulk crystal in our DFT code (10 atoms): 7 s on 16 vCPUs (AMD EPYC).", "HSE06 band edges of a bulk crystal in our DFT code (10 atoms): 14 s on 16 vCPUs (AMD EPYC).", "r²SCAN+rVV10 relaxation of a slab in our DFT code, 3 runs (80 to 170 atoms): 54 to 542 s each on 16 vCPUs (Intel Xeon).", "r²SCAN+rVV10 single point of a slab in our DFT code (170 atoms): 305 s on 60 vCPUs (Intel Xeon).", "r²SCAN+rVV10 single point of a slab in our DFT code, 2 runs (80 to 90 atoms): 24 to 228 s each on 16 vCPUs (AMD EPYC, Intel Xeon)."]}